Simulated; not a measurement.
{"series": "The cleavage of fcc crystals on (1 1 1), with Fe on their sites, 1 in 4 cells", "what_changes": "the crystal", "about": "These values are gathered from the members' own records, and the series may have further members that aren't given here. A pair of members is compared in the methods that have both. The methods disagree on it if two put it in opposite orders, each by more than any stated margin, and it's otherwise too close to tell if one is within that margin. Signs are counted likewise. A percentage is null where the mean size is within the margin. Agreement between methods doesn't show that they're right.", "quantities": [{"quantity": "the change in the relaxed work of separation, in eV for each guest"}, {"quantity": "the change in the peak of the rigid traction, in per cent", "methods_and_checks": ["The work of separation is the energy to part the crystal at a cut, per unit area, and so is the sum of the two new faces' energies. The rigid one moves the two sides apart with no atom relaxed, and the traction is its slope with the opening. The relaxed work's change for each guest is the guest's energy on the new face less that in the crystal, which is the segregation energy in Rice and Wang's theory of embrittlement. A negative one weakens the crystal. The number of guests is fixed, as in a fast fracture, and every cell is neutral. r²SCAN relaxed a member in VASP 6.6.1 (a patched build), and any other functional is a single point on its structures, strained to its own lattice but for HSE06 and r²SCAN+rVV10. On the cases calculated so far, the main method missed its check against published measurements, most of them taken from abstracts or at second hand: against solutes' measured enthalpies of segregation to elements' surfaces, the sign was right in 63 of 69. The size was off by 85% (0.33 eV) at the median of 30, and typically 1.7 times the measured one, and the order was right in 87% of the pairs whose measurements differ by over 30%."], "agreement": {"margin": 1.0, "all methods": {"on_each_pair's_order": {"agree": 2, "disagree": 0, "too_close_to_tell": 1}}, "PBEsol against r2SCAN": {"on_each_pair's_order": {"agree": 2, "disagree": 0, "too_close_to_tell": 1}, "mean_difference": 0.633, "mean_absolute_difference_as_percent_of_the_mean_size": 90.7}, "RPBE against r2SCAN": {"on_each_pair's_order": {"agree": 2, "disagree": 0, "too_close_to_tell": 1}, "mean_difference": 0.9, "mean_absolute_difference_as_percent_of_the_mean_size": 95.3}, "r2SCAN+rVV10 against r2SCAN": {"on_each_pair's_order": {"agree": 2, "disagree": 0, "too_close_to_tell": 1}, "mean_difference": -0.167, "mean_absolute_difference_as_percent_of_the_mean_size": 11.6}}}]}